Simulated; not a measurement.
{"formula": "Mo2TcSe4", "space_group": "P-1", "property": "Bader charges", "method": {"name": "r²SCAN, with Bader's analysis of the density", "program": "our DFT code", "known_error": "In our tests on over 100 crystals, our DFT code's and VASP's mean charges of an element differed by 0.01 e in the median, and by about 0.3 e at most, in perchlorates, where our DFT code's match a calculation with all the electrons."}, "notes": ["Sites are numbered by element in the order of the structure's list, and are given only where an element's atoms differ by 0.05 e or more.", "A Bader charge is not an oxidation state: in a salt it's usually smaller, and in an alloy it also counts how the atoms share the space.", "Our own script averages the atoms' charges, and gives any maximum of the density on a bond between two like atoms of a non-metal or metalloid to those atoms.", "Electrons between the atoms, as in an electride, count as an atom's unless the density has a maximum there."], "caution": "The crystal's structure or ground state is in some doubt; see the notes after the results.", "structure": {"cell": {"a": 6.703, "b": 6.77, "c": 6.829, "alpha": 93.83, "beta": 91.89, "gamma": 93.55}, "sites": [["Mo", "2i", 0.0521, 0.4141, 0.2361], ["Mo", "2i", 0.0905, 0.7644, 0.4561], ["Tc", "2i", 0.253, 0.4529, 0.5816], ["Se", "2i", 0.1124, 0.2716, 0.869], ["Se", "2i", 0.2311, 0.1279, 0.3704], ["Se", "2i", 0.2782, 0.7891, 0.7792], ["Se", "2i", 0.3829, 0.6193, 0.274]], "relaxed_in": "r²SCAN", "starting_structure": "a guess, made by putting other elements into another crystal's structure, and relaxing or resizing it with learned potentials"}, "values": {"mean_charges_e": {"Mo": 0.99, "Tc": 0.46, "Se": -0.61}, "charges_of_unlike_sites_e": {"Se1": -0.65, "Se2": -0.65, "Se3": -0.53, "Se4": -0.62}, "mean_basin_volumes_Å3": {"Mo": 13.5, "Tc": 14.4, "Se": 28.2}}, "ground_state": {"method": "r²SCAN", "program": "our DFT code", "energy_above_hull_meV_per_atom": 0, "magnetic_order": "none"}, "notes_on_the_results": {"notes": ["The remaining notes are on the crystal's structure and ground state.", "The ground state's bands, in r²SCAN, touch or overlap only slightly, and that functional can close a real gap."]}, "run_times": {"this_property": ["Our DFT code, r²SCAN single point with Bader charges (14 atoms, 320 k-points): 62 s on 16 vCPUs (Intel Xeon)."]}}